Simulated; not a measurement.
{"formula": "Sc3AgGa5", "space_group": "P-62m", "property": "plasma frequency and Fermi velocity", "method": {"name": "r²SCAN", "program": "The DFT code and BoltzTraP2 26.3.1", "known_error": "In our tests on 28 metals, its plasma frequencies missed the measured ones by 13% in the median and were mostly too high, most of all in the magnets Fe and FeSn, at 1.7 and 2.6 times the measured."}, "notes": ["BoltzTraP2 interpolated the bands from 288 irreducible k-points. The sums over the Fermi surface are at 300 K, without spin–orbit coupling. The plasma frequency is Drude's, unscreened. All electrons are taken to have one mean free path λ, which isn't calculated. Correlations that make electrons heavier are left out."], "values": {"plasma_frequency_eV": 3.07, "rms_fermi_velocity_1e5_m_per_s": 3.57, "resistivity_times_mean_free_path_1e-16_ohm_m2": 20.1, "lowest_plasma_frequency_eV": 2.91, "highest_plasma_frequency_eV": 3.14, "resistivity_times_mean_free_path_along_best_axis_1e-16_ohm_m2": 19.2, "resistivity_times_mean_free_path_along_worst_axis_1e-16_ohm_m2": 22.3}, "structure": {"cell": {"a": 6.668, "c": 4.158}, "sites": [["Sc", "3f", 0.4294, 0, 0], ["Ag", "1a", 0, 0, 0], ["Ga", "2d", "1/3", "2/3", 0.5], ["Ga", "3g", 0.748, 0, 0.5]], "relaxed_in": "r²SCAN", "starting_structure": "a guess, made by putting other elements into another crystal's structure, and relaxing or resizing it with learned potentials"}, "ground_state": {"method": "r²SCAN", "program": "dft", "energy_above_hull_meV_per_atom": 0, "magnetic_order": "none"}, "notes_on_the_results": {"notes": ["The plasma frequency is 3.14 eV in the ab plane and 2.91 along c, with a root mean square of 3.07. On their own k-mesh, these sums have 0.50 states per eV and atom at the Fermi level.", "The resistivity times λ is 19.2 × 10⁻¹⁶ Ω m² in the ab plane and 22.3 along c, with a harmonic mean of 20.1."]}, "run_times": {"this_property": ["r²SCAN single point with band energies, 2 runs (9 atoms, 360 k-points): 23 s (bands at 48 k-points) and 39 s (bands at 126 k-points) on 4 vCPUs (AMD EPYC).", "r²SCAN single point with band energies, 3 runs (9 atoms, 360 k-points): from 17 s (bands at 288 k-points) to 24 s (bands at 320 k-points) on 16 vCPUs (AMD EPYC), summing to 62 s.", "BoltzTraP2, band interpolation and Boltzmann transport, 3 runs (9 atoms, 6 bands): from 5 s (126 irreducible k-points) to 6 s (48 irreducible k-points) on 4 vCPUs (AMD EPYC), summing to 16 s.", "Together these used 22 vCPU-minutes."]}}